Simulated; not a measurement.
{"series": "Local modes of v_O–H_i(0) across hosts", "what_changes": "the host", "about": "These values are gathered from the members' own records, and the series may have further members that aren't given here. A pair of members is compared in the methods that have both. The methods disagree on it if two put it in opposite orders, each by more than any stated margin, and it's otherwise too close to tell if one is within that margin. Signs are counted likewise. A percentage is null where the mean size is within the margin. Agreement between methods doesn't show that they're right.", "quantities": [{"quantity": "the harmonic wavenumber of the highest local vibrational mode of the defect's light atoms and their neighbours, in cm⁻¹", "methods_and_checks": ["Plane-wave PAW DFT in VASP, by finite displacements, in cells of 64 to 224 sites. Each method relaxes the defect itself, on one fixed lattice. A mode counts as local only outside the host's phonon bands, so a defect with none may still vibrate faster than one whose mode lies in a gap between them. Another method's value is for the mode that is highest in r²SCAN, though it may not be that method's own highest. It's r²SCAN's value times their ratio, which may be from a smaller cell or fewer k-points. A small v is a vacancy. For modes of H, r²SCAN passed a check against 43 measured lines, mostly stretches, in Si, Ge, III–V and II–VI compounds and oxides. Taking the anharmonic fundamental where one is given, it was 3.3% off on average and 12% at worst, and its changes between defects in one host were 15% off, with the right sign in all 61 that were over 3%. Ten of those stretches have only a harmonic value, which was 5% too high on average. With the same anharmonic shifts, HSE06 was about 4% off (mostly too high), PBEsol 6% (mostly too low) and RPBE 3%."], "members": [{"member": "bixbyite Sc₂O₃", "note": "In r²SCAN it lies 84% above the host's phonon bands. The light atom with the largest share is H (99%), which is nearest to Sc at 2.09 Å and Sc at 2.12 Å. The H is substitutional.", "r²SCAN": 1293.0, "HSE06": 1327.0, "PBEsol": 1194.0, "RPBE": 1274.0}, {"member": "monoclinic ZrO₂", "note": "In r²SCAN it lies 72% above the host's phonon bands. The light atom with the largest share is H (99%), which is nearest to Zr at 2.11 Å and Zr at 2.12 Å. The H is substitutional.", "r²SCAN": 1385.0, "HSE06": 1386.0, "PBEsol": 1342.0, "RPBE": 1386.0}], "agreement": {"margin": 10.0, "all methods": {"on_each_member's_sign": {"agree": 2, "disagree": 0}, "on_each_pair's_order": {"agree": 1, "disagree": 0}}, "HSE06 against r²SCAN": {"on_each_member's_sign": {"agree": 2, "disagree": 0}, "on_each_pair's_order": {"agree": 1, "disagree": 0}, "mean_difference": 17.5, "mean_absolute_difference_as_percent_of_the_mean_size": 1.3, "mean_absolute_difference_in_changes_between_members_as_percent_of_their_mean_size": 35.9}, "PBEsol against r²SCAN": {"on_each_member's_sign": {"agree": 2, "disagree": 0}, "on_each_pair's_order": {"agree": 1, "disagree": 0}, "mean_difference": -71.0, "mean_absolute_difference_as_percent_of_the_mean_size": 5.3, "mean_absolute_difference_in_changes_between_members_as_percent_of_their_mean_size": 60.9}, "RPBE against r²SCAN": {"on_each_member's_sign": {"agree": 2, "disagree": 0}, "on_each_pair's_order": {"agree": 1, "disagree": 0}, "mean_difference": -9.0, "mean_absolute_difference_as_percent_of_the_mean_size": 0.7, "mean_absolute_difference_in_changes_between_members_as_percent_of_their_mean_size": 21.7}}}]}